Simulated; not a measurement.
{"title": "The binding of Mn–Mn pairs in CuAl₂", "host": {"structure": "the θ phase", "space_group": "I4/mcm (140)", "sites_in_the_supercell": 96, "its_shortest_side_Å": 12.0}, "method": "Plane-wave PAW DFT in VASP 6.6.1, at 0 K and with no zero-point energy, in one periodic supercell of the ideal crystal. The learned potential PET-MAD proposed starts, and r²SCAN relaxed them. PBEsol and RPBE are single points on those structures, scaled to each one's own volume, and might themselves prefer others. All three share r²SCAN's corrections for a denser k-mesh and for elastic images. Relaxations were at a fixed lattice, at 420 eV on a 2×2×2 shifted mesh. The pairs' began shaken, and any symmetry that they nearly ended with was then made exact. The guests' values are from final single points at 500 eV, on a 4×4×4 shifted mesh, with Gaussian smearing of 0.2 eV extrapolated to none. The denser mesh is 6×6×6 shifted, with r²SCAN's density held, so VASP warns of its stress and forces, which aren't used. The ratios of the host's axes are r²SCAN's in our DFT code, another code. The potential relaxed 16 placings of the pair, and r²SCAN 3 of those: the nearest few, and the potential's lowest. So a lower form, or a bound one further apart, can have been missed. Sites are compared without the correction for images, in the limit where the host is rich in Al, and another composition can favour another site. Alone, Mn was relaxed with spin. The pairs were relaxed with spin, with their two moments both parallel and opposed. A run with spin began with a few cycles of PBEsol+U, which aren't meant to converge, so that its moments started full. No value has a U.", "definitions": "A binding energy is the total energy of the two lone guests' cells, less that of the pair's cell and the perfect one, so it's positive where they attract. It's corrected for each cell's elastic energy with its periodic images, by point dipoles in an anisotropic continuum, from r²SCAN's stresses and stiffness in all three methods. Each guest is on the site that r²SCAN found lowest for it alone, of those listed as tried, and may shift in a pair. Only the lowest place of each sort is given, and another, such as a second kind of void, can lie within 0.03 eV. The host lacks only the atoms that the guests replace. No further vacancy, antisite or third guest takes part, and nothing precipitates, though any of those may lie far lower. Spins are collinear, with no spin–orbit coupling. A relaxation volume is that by which the free crystal would swell, and a moment is that in the atom's own sphere. A guest's neighbours are the host's atoms up to 0.35 Å beyond its nearest. A lone guest's offset of under 0.1 Å from its site may only be left from a shaken start.", "lab_check": "Pairs in compounds haven't been checked against measurements.", "known_errors": "The cell's size is probably the largest error. Going from 108 to 256 atoms moved r²SCAN's binding energy of the closest pair by 0.004 eV (2%) for Al–Al in Cu and 0.005 (10%) for Cu–Cu in Al, but by 0.08 (48%) for Ti–O in Al, whose greatest fell by 0.06 (60%). So one of under about 0.1 eV may be the cell's, even where the methods agree. Relaxing at the coarser settings can leave 0.02 eV, which is 20% of a weak binding of 0.1 eV. In five cases, denser meshes moved r²SCAN's by up to 0.024 eV (at most 14% of a case's largest), and the other two methods', with the shared correction, by up to 0.04 (at most 42%). In two, a higher cutoff with harder datasets moved them by up to 0.008 eV (5%). Those tests moved a lone guest's relaxation volume by up to 1.3 Å³ (20%). A harder search with the same potential, from another seed, found no lower pair in 6 of 6 cases. All these tests were in Al or Cu, but for one of the self-consistent mesh in Mo. Halving the smearing moves a binding energy by 0.005 eV on average (5% of a weak one), and by up to 0.025. No second code has repeated these values.", "host's_volume_per_atom_Å³": {"r²SCAN": 14.35, "PBEsol": 14.46, "RPBE": 15.27}, "lone_guests_in_r²SCAN": {"Mn": {"site": "in place of Cu", "other_sites_tried_eV_above_it": {"in place of Al": 0.2}, "neighbours_Å": "2 Cu at 2.42, 8 Al at 2.56", "off_its_site_Å": 0.0, "Bader_charge": -1.84, "moment_μB": 2.79, "relaxation_volume_Å³": 2.9, "principal_elastic_dipoles_eV": [1.9, 1.9, 2.3]}}, "pairs": [{"distance_Å": 2.33, "binding_energy_eV": {"r²SCAN": 0.212, "PBEsol": 0.371, "RPBE": 0.242}, "of_which_the_corrections_eV": {"for_images": 0.001, "to_the_densest_mesh": 0.028}, "r²SCAN": {"their_sites'_distance_Å": 2.4, "shared_neighbours": 4, "change_in_relaxation_volume_Å³": -1.7, "host's_largest_move_Å": 0.04, "first Mn": {"neighbours_Å": "1 Cu at 2.44, 8 Al at 2.57", "off_its_site_Å": 0.04, "Bader_charge": -1.86, "moment_μB": 2.58}, "second Mn": {"neighbours_Å": "1 Cu at 2.44, 8 Al at 2.57", "off_its_site_Å": 0.04, "Bader_charge": -1.86, "moment_μB": -2.58}, "other_orders_of_the_moments": [{"moments_μB": [2.48, 2.48], "eV_above": 0.024}]}}, {"distance_Å": 4.31, "binding_energy_eV": {"r²SCAN": -0.048, "PBEsol": -0.076, "RPBE": -0.057}, "of_which_the_corrections_eV": {"for_images": 0.004, "to_the_densest_mesh": 0.006}, "r²SCAN": {"their_sites'_distance_Å": 4.24, "shared_neighbours": 2, "change_in_relaxation_volume_Å³": 0.4, "host's_largest_move_Å": 0.04, "first Mn": {"neighbours_Å": "2 Cu at 2.42, 4 Al at 2.55, 4 Al at 2.57", "off_its_site_Å": 0.03, "Bader_charge": -1.78, "moment_μB": 2.82}, "second Mn": {"neighbours_Å": "2 Cu at 2.42, 4 Al at 2.55, 4 Al at 2.57", "off_its_site_Å": 0.03, "Bader_charge": -1.78, "moment_μB": -2.82}, "other_orders_of_the_moments": [{"moments_μB": [2.89, 2.89], "eV_above": 0.044}]}}, {"distance_Å": 4.84, "binding_energy_eV": {"r²SCAN": 0.003, "PBEsol": -0.044, "RPBE": -0.022}, "of_which_the_corrections_eV": {"for_images": 0.003, "to_the_densest_mesh": 0.009}, "r²SCAN": {"their_sites'_distance_Å": 4.79, "shared_neighbours": 1, "change_in_relaxation_volume_Å³": 0.0, "host's_largest_move_Å": 0.03, "first Mn": {"neighbours_Å": "1 Cu at 2.41, 1 Cu at 2.42, 4 Al at 2.55, 4 Al at 2.56", "off_its_site_Å": 0.02, "Bader_charge": -1.82, "moment_μB": 2.8}, "second Mn": {"neighbours_Å": "1 Cu at 2.41, 1 Cu at 2.42, 4 Al at 2.55, 4 Al at 2.56", "off_its_site_Å": 0.02, "Bader_charge": -1.82, "moment_μB": -2.8}, "other_orders_of_the_moments": [{"moments_μB": [2.74, 2.74], "eV_above": 0.043}]}}], "greatest_binding_energy_of_these_eV": {"r²SCAN": 0.212, "PBEsol": 0.371, "RPBE": 0.242}, "the_methods'_agreement": {"the_closest_form": "attracts in r²SCAN, PBEsol and RPBE", "each_method's_lowest_form": "attracts in r²SCAN, PBEsol and RPBE", "methods_that_prefer_another_form_than_r²SCAN's_by_over_0.02_eV": "none"}, "pairing_constant": {"about": "The number of pairs over the product of the lone guests' numbers, all three counted per host atom, in a dilute solution at equilibrium. It's summed over the listed forms that bind, each by its number of orientations, and has no vibrational or magnetic entropy, so it's good only to an order of magnitude at best. It's less sure where a lone guest rattles on its site, as F does in Cu, whose 24 orientations could as well count as one. The guests may not move fast enough to reach it.", "log10_at_100_°C": {"r²SCAN": 3.3, "PBEsol": 5.5, "RPBE": 3.7}, "log10_at_400_°C": {"r²SCAN": 2.1, "PBEsol": 3.3, "RPBE": 2.3}}, "atoms_near_r²SCAN's_lowest_pair_Å": "Mn 0.00 0.00 0.00; Mn 0.00 0.00 -2.33; Cu 0.00 0.00 -4.77; Cu 0.00 0.00 2.44; Al -0.97 -2.04 1.23; Al -0.97 -2.04 -3.55; Al 0.97 2.04 -3.55; Al -2.04 0.97 1.23; Al -2.04 0.97 -3.55; Al 0.97 2.04 1.23; Al 2.04 -0.97 1.23; Al 2.04 -0.97 -3.55; Al 0.97 -2.08 -1.16; Al -0.97 2.08 -1.16; Al -2.08 -0.97 -1.16; Al 2.08 0.97 -1.16", "doubts": ["Some of these results are doubtful; see the notes after them."], "notes_on_the_results": {"doubts": ["The methods' moments differ by over 1 μB in the lone Mn, the pair at 2.33 Å, the pair at 4.31 Å and the pair at 4.84 Å. r²SCAN tends to overstate moments in metals, but any of them may also have missed its lowest state."]}, "run_times": ["a reference's energy against its size, by r²SCAN in VASP, 3 runs (4 to 6 atoms): 88 to 1,612 s each on 32 vCPUs (AMD EPYC).", "a reference's energy against its size, by PBEsol in VASP (6 atoms): 805 s on 32 vCPUs (AMD EPYC).", "a reference's energy against its size, by RPBE in VASP (6 atoms): 822 s on 32 vCPUs (AMD EPYC).", "a relaxation by r²SCAN at the quick settings, in VASP, 9 runs (96 atoms): 474 to 3,772 s each on 32 vCPUs (AMD EPYC, Intel Xeon).", "the strained host, for its stiffness, by r²SCAN in VASP, 6 runs (6 atoms): 891 to 1,284 s each on 32 vCPUs (AMD EPYC).", "tests of the perfect cell for a distortion and a moment, by r²SCAN in VASP (96 atoms): 3,405 s on 32 vCPUs (Intel Xeon).", "a single point by r²SCAN at the final settings, and on a denser mesh with its density held, in VASP, 9 runs (96 atoms): 1,790 to 14,328 s each on 32 vCPUs (AMD EPYC, Intel Xeon).", "a search with the learned potential PET-MAD, 3 runs: 43 to 77 s each on 8 vCPUs (AMD EPYC).", "a single point by PBEsol at the final settings, in VASP, 5 runs (96 atoms): 481 to 6,549 s each on 32 vCPUs (AMD EPYC, Intel Xeon).", "a single point by RPBE at the final settings, in VASP, 5 runs (96 atoms): 765 to 7,003 s each on 32 vCPUs (AMD EPYC, Intel Xeon)."]}